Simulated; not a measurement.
{"formula": "AlTc3O12", "space_group": "R3c", "property": "Bader charges", "method": {"name": "r²SCAN, with Bader's analysis of the density", "program": "our DFT code", "known_error": "In our tests on over 100 crystals, our DFT code's and VASP's mean charges of an element differed by 0.01 e in the median, and by about 0.3 e at most, in perchlorates, where our DFT code's match a calculation with all the electrons."}, "notes": ["Sites are numbered by element in the order of the structure's list, and are given only where an element's atoms differ by 0.05 e or more.", "A Bader charge is not an oxidation state: in a salt it's usually smaller, and in an alloy it also counts how the atoms share the space.", "Our own script averages the atoms' charges, and gives any maximum of the density on a bond between two like atoms of a non-metal or metalloid to those atoms.", "The remaining notes are on the crystal's structure and ground state.", "The gap in r²SCAN is typically 20 to 30% too narrow, by our tests."], "values": {"mean_charges_e": {"Al": 2.62, "Tc": 2.64, "O": -0.88}, "charges_of_unlike_sites_e": {"O1": -1.07, "O2": -0.68, "O3": -0.72, "O4": -1.05}, "mean_basin_volumes_Å3": {"Al": 3.2, "Tc": 11.2, "O": 17.4}}, "structure": {"cell": {"a": 8.34, "c": 26.735}, "sites": [["Al", "6a", 0, 0, 0], ["Tc", "18b", 0.0106, 0.3055, 0.0903], ["O", "18b", 0.0744, 0.2123, 0.0403], ["O", "18b", 0.1779, 0.4215, 0.4017], ["O", "18b", 0.1898, 0.3907, 0.2931], ["O", "18b", 0.204, 0.4575, 0.1257]], "relaxed_in": "r²SCAN", "starting_structure": "a guess, made by putting other elements into another crystal's structure, and relaxing or resizing it with learned potentials"}, "ground_state": {"method": "r²SCAN", "program": "our DFT code", "energy_above_hull_meV_per_atom": 0, "magnetic_order": "none"}, "notes_on_the_results": {"notes": ["The basins leave out 8% of the cell, where the density is under 0.001 electrons per bohr³."]}, "run_times": {"this_property": ["Our DFT code, r²SCAN single point with Bader charges (32 atoms, 108 k-points): 34 s on 16 vCPUs (Intel Xeon)."]}}